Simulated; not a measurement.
{"series": "Reactions of WCl5 in the gas: insertion at W–Cl", "what_changes": "the other molecule", "about": "These values are gathered from the members' own records, and the series may have further members that aren't given here. A pair of members is compared in the methods that have both. The methods disagree on it if two put it in opposite orders, each by more than any stated margin, and it's otherwise too close to tell if one is within that margin. Signs are counted likewise. A percentage is null where the mean size is within the margin. Agreement between methods doesn't show that they're right.", "quantities": [{"quantity": "the reaction's enthalpy at 298 K, in kJ/mol", "methods_and_checks": ["Single points in def2-TZVPD in PySCF, on ωB97X-D3(BJ) structures (or in a few cases ωB97X-V's) that the learned potential OrbMol-v2 proposed, with harmonic thermal terms. Each is one reaction of free molecules in the gas, which was listed by rule, and the pair may react faster in another way. Against measurements on small molecules, ωB97M-V missed three of our five marks. Its reaction enthalpies are off by 7 kJ/mol on average (8%) in 27 cases with no transition metal, which passed, and by 20 (24%) in 14 with one, which missed. Its 16 rates of abstraction are off threefold on average, which passed. Its 12 other rates are off twentyfold, and their changes between like cases by 106%, which missed. The worst are its only two of transition metals: Ti(NMe2)4 with NH3 is ten million times too slow, for no known reason, and Fe(CO)4 with H2, which changes spin, 20,000 times too fast. Its 20 activation energies are off by 7 kJ/mol (42%), which missed. In that order CCSD(T), which lacks that Ti case, is off by 6%, 16%, elevenfold, eightfold and 21%. Four more cases have no calculated rate. Nearly all the rates are of silanes and germanes, and none is of Mo, W, Ru, Rh or Ir, nor of an exchange between centres, a silylation, an addition to an oxo or a transfer of O."], "members": [{"member": "WCl5 + GeH2 → W(GeH2Cl)Cl4", "note": "Its own record has doubts.", "ωB97M-V": -184.3, "PW6B95-D3(BJ)": -187.5, "PBE0-D3(BJ)": -195.5, "r²SCAN-D4": -188.9}, {"member": "WCl5 + SiCl2 → W(SiCl3)Cl4", "note": "Its own record has doubts.", "ωB97M-V": -152.2, "PW6B95-D3(BJ)": -159.0, "PBE0-D3(BJ)": -167.7, "r²SCAN-D4": -159.3}, {"member": "WCl5 + SiF2 → W(SiClF2)Cl4", "note": "Its own record has doubts.", "ωB97M-V": -142.8, "PW6B95-D3(BJ)": -150.2, "PBE0-D3(BJ)": -160.3, "r²SCAN-D4": -160.6}, {"member": "WCl5 + SiH2 → W(SiH2Cl)Cl4", "note": "Its own record has doubts.", "ωB97M-V": -251.8, "PW6B95-D3(BJ)": -259.4, "PBE0-D3(BJ)": -265.4, "r²SCAN-D4": -258.5}, {"member": "WCl5 + SiHCl → W(SiHCl2)Cl4", "note": "Its own record has doubts.", "ωB97M-V": -213.7, "PW6B95-D3(BJ)": -220.4, "PBE0-D3(BJ)": -228.2, "r²SCAN-D4": -221.0}], "agreement": {"margin": 4.0, "all methods": {"on_each_member's_sign": {"agree": 5, "disagree": 0}, "on_each_pair's_order": {"agree": 9, "disagree": 0, "too_close_to_tell": 1}}, "PW6B95-D3(BJ) against ωB97M-V": {"on_each_member's_sign": {"agree": 5, "disagree": 0}, "on_each_pair's_order": {"agree": 10, "disagree": 0}, "mean_difference": -6.34, "mean_absolute_difference_as_percent_of_the_mean_size": 3.4, "mean_absolute_difference_in_changes_between_members_as_percent_of_their_mean_size": 3.4}, "PBE0-D3(BJ) against ωB97M-V": {"on_each_member's_sign": {"agree": 5, "disagree": 0}, "on_each_pair's_order": {"agree": 10, "disagree": 0}, "mean_difference": -14.5, "mean_absolute_difference_as_percent_of_the_mean_size": 7.7, "mean_absolute_difference_in_changes_between_members_as_percent_of_their_mean_size": 5.2}, "r²SCAN-D4 against ωB97M-V": {"on_each_member's_sign": {"agree": 5, "disagree": 0}, "on_each_pair's_order": {"agree": 9, "disagree": 0, "too_close_to_tell": 1}, "mean_difference": -8.7, "mean_absolute_difference_as_percent_of_the_mean_size": 4.6, "mean_absolute_difference_in_changes_between_members_as_percent_of_their_mean_size": 9.7}}}]}